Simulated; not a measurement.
{"material": "Cmcm NiB(010) on P-6m2 InSe(0001)", "family": "metals on semiconductors and insulators", "design": {"substrate": "InSe P-6m2", "film": "NiB", "fit": 1}, "method": "One abrupt interface between two stoichiometric slabs in vacuum, at 0 K, with the film strained to the substrate. Indices are on the axes of each space group's standard setting. Each crystal was relaxed beforehand in r²SCAN+rVV10 in VASP. The learned potential PET-MAD ranked its faces and endings, and with D3 chose the arrangement, and but for magnetic metals and some other magnets set the film's thinning and inner displacements and each slab's far face, which DFT holds as they are. r²SCAN+rVV10 in our DFT code (PAW, 480 eV, dipole correction) relaxed up to 6 Å on each side of the interface, and the same atoms of each slab alone, for up to three pairs of endings. The values are those of the pair with the highest work of separation less the cost of its two cuts, which is the potential's less what the bare slabs gain in DFT. Band edges are those of the unstrained bulk crystals in HSE06, plus any spin–orbit shift from r²SCAN in VASP, lined up by the atoms' potentials in each slab's middle, and followed to the interface along any field there.", "check_against_measurements": {"summary": "The barriers were compared with published measurements on 249 pairs, whatever face was measured and with a pair's two barriers related by its measured gap, and were 0.45 eV off for electrons and 0.53 for holes (root mean square), with the largest misses on wide gaps. Their differences between two substrates under one metal beat predicting none, though for electrons only narrowly without the gaps of over 5 eV, but those between two metals on one substrate didn't: they were 0.44 eV off against 0.38, though 70% of those measured at 0.2 eV or more had the right sign. The works were compared with those of 62 pairs, mostly from liquid drops on ceramics or glass and then raised by 28% (the median by which the solid metals' calculated surface energies exceed their liquids' measured surface tensions), and were 0.76 J/m² too high on average, most of all on nitrides, SiC and diamond, and their differences were worse than predicting none (1.04 against 0.54 J/m²). The dipole is unchecked. Where two metals' barriers were calculated to differ by 0.65 eV or more, the measured difference was typically a third of that, so a ranking of metals is the calculation's, and may not hold in real contacts. The 25 electron barriers that were calculated at 0.6 eV or less, with 1.5 eV or more for holes, were 0.5 eV too low on average. About a fifth of the library was added after this comparison: most of its magnets, ordered alloys and semimetals, every crystal of over 24 atoms, and those with Pr, Nd or a noble gas. Eleven electron barriers with those metals, seven of them Cr's, were then 0.77 eV off, or 0.43 without Cr on BN, which was 2.2 eV too low. Three more were stopped unfinished.", "properties": {"electron barrier": {"bar": "missed, with an error in a change of substrate of 0.63 eV, against a bar of 0.40 and 1.31 for predicting no change", "least_change_taken_as_resolved": "0.65 eV"}, "hole barrier": {"bar": "missed, with an error in a change of substrate of 0.80 eV, against a bar of 0.40 and 1.71 for predicting no change", "least_change_taken_as_resolved": "0.8 eV"}}, "failed": {"a barrier's change between two metals on one substrate": "an error of 0.44 eV, against a bar of 0.40 and 0.38 for predicting no change", "work of separation": "an error in a change of 1.04 J/m², against a bar of 0.45 and 0.54 for predicting no change"}}, "known_limit": "Against measurements of liquid metals on crystals with a gap, this method's works of separation did worse than predicting no change. They are those of ideal, clean faces, and can be many times the measured ones, above all on diamond, SiC and nitrides.", "warnings": ["Nothing tests how far the two crystals would react in time, or whether this interface could be grown. Other faces, endings or oxygen contents can give very different values."], "caution": "Some of these results are doubtful; see the notes after them.", "substrate": {"formula": "InSe", "space_group": "P-6m2", "lattice_lengths_A": [4.026, 4.026, 16.891], "face": "(0001)", "cells_in_the_ending": 1, "outer_planes_before_relaxing": "Se, In at 1.3 Å", "on_the_relaxed_bare_face": "each element's outermost atom lies at a depth of 0.0 Å for Se and 1.3 Å for In", "hse06_gap_eV": 1.1, "r2scan_rvv10_gap_without_spin_orbit_coupling_eV": 0.79, "spin_orbit_coupling_included": true, "bare_ionisation_energy_eV": 5.66, "bare_electron_affinity_eV": 4.56}, "film": {"formula": "NiB", "space_group": "Cmcm", "lattice_lengths_A": [2.908, 7.304, 2.959], "face": "(010)", "cells_in_the_ending": 1, "outer_planes_before_relaxing": "Ni, B at 0.6 Å, B at 1.6 Å, Ni at 2.1 Å", "on_the_relaxed_bare_face": "each element's outermost atom lies at a depth of 0.0 Å for Ni and 0.4 Å for B", "note": "The lattice lengths are the unstrained crystal's, and the bare levels the strained film's.", "bare_work_function_eV": 5.18}, "fit": "5 cells of NiB(010) on 3 of InSe(0001), with [10-1] along [11-20], in 42.1 Å² and 108 atoms; the film is strained by +1.1% and −3.1% in the plane and +1.0% along its normal", "values": {"electron_barrier_eV": 0.05, "hole_barrier_eV": 1.05, "work_of_separation_J_per_m2": 0.39, "shortest_distance_across_A": 2.54, "interface_dipole_eV": 0.57}, "standard_errors": {"electron_barrier_eV": 0.2, "hole_barrier_eV": 0.2, "interface_dipole_eV": 0.2}, "definitions": {"electron_barrier_eV": "The substrate's conduction edge less the Fermi level.", "hole_barrier_eV": "The Fermi level less the substrate's valence edge.", "work_of_separation_J_per_m2": "The energy to part the interface into two relaxed slabs, with the film still strained.", "shortest_distance_across_A": "The shortest distance between an atom of the substrate and one of the film.", "interface_dipole_eV": "How far joining raises the film's levels against the substrate's, from where a common vacuum level puts them.", "standard_errors": "Rough allowances for tied endings, a field in a slab, charge in r²SCAN's bands or a semimetal's gap on the k-mesh. They aren't statistical, and leave out the method's own error."}, "search": ["the learned potential PET-MAD, with D3's dispersion, relaxed 32 placings, and has a work of separation of 0.60 J/m² for this one", "InSe ends, before relaxing and in one cell of its face, in Se, In at 1.3 Å", "NiB ends, before relaxing and in one cell of its face, in Ni, B at 0.6 Å, B at 1.6 Å, Ni at 2.1 Å"], "other_endings": [], "bonding": "shortest distance across 2.54 Å (Ni–Se, the film's atom first); contacts within 1.17 times their covalent radii and 0.7 Å of both atoms' shortest: Ni–Se 7.1 per nm² at 2.54–2.68 Å", "structure": {"cell_A": [[4.026, 0.0, 0.0], [-2.013, 10.46, 0.0], [0.0, 0.0, 56.0]], "symbols": "Se In In Se Se In In Se Se In In Se Se In In Se Se In In Se Se In In Se Se In In Se Se In In Se Se In In Se Se In In Se Se In In Se Se In In Se Ni B B Ni Ni B B Ni Ni B B Ni Ni B B Ni Ni B B Ni Ni B B Ni Ni B B Ni Ni B B Ni Ni B B Ni Ni B B Ni Ni B B Ni Ni B B Ni Ni B B Ni Ni B B Ni Ni B B Ni", "substrate_atoms": 48, "positions_from_the_learned_potential_A": [[0.0, 0.01, 6.74], [0.0, 2.33, 8.01], [0.0, 2.32, 10.8], [0.0, 0.0, 12.07], [2.01, 1.16, 15.19], [0.0, 0.0, 16.46], [0.0, 0.0, 19.25], [2.01, 1.16, 20.52], [0.0, 0.0, 23.64], [0.0, 2.32, 24.91], [0.0, 2.32, 27.69], [0.0, 0.0, 28.96], [2.01, 1.16, 32.08], [2.01, 10.46, 33.33], [1.93, 10.44, 36.11], [1.91, 1.13, 37.44], [2.02, 3.49, 6.74], [2.02, 5.82, 8.01], [2.01, 5.81, 10.8], [2.01, 3.49, 12.07], [0.0, 4.65, 15.19], [2.01, 3.49, 16.46], [2.01, 3.49, 19.25], [0.0, 4.65, 20.52], [2.01, 3.49, 23.64], [2.01, 5.81, 24.91], [2.01, 5.81, 27.69], [2.01, 3.49, 28.96], [0.0, 4.65, 32.08], [2.02, 3.49, 33.34], [2.15, 3.47, 36.14], [0.19, 4.65, 37.46], [0.0, 6.98, 6.74], [0.0, 9.3, 8.01], [0.0, 9.3, 10.8], [0.0, 6.97, 12.07], [2.01, 8.14, 15.19], [0.0, 6.97, 16.46], [0.0, 6.97, 19.25], [2.01, 8.14, 20.52], [0.0, 6.97, 23.64], [0.0, 9.3, 24.91], [0.0, 9.3, 27.69], [0.0, 6.97, 28.96], [2.01, 8.14, 32.08], [-0.0, 6.98, 33.34], [0.03, 6.98, 36.15], [2.01, 8.16, 37.46], [2.19, 8.1, 49.26], [2.19, 6.0, 48.84], [1.18, 7.05, 47.8], [1.18, 4.96, 47.18], [1.18, 7.05, 45.69], [1.18, 4.96, 45.12], [0.17, 6.0, 44.11], [2.18, 6.0, 43.55], [2.19, 8.1, 42.05], [2.16, 6.0, 41.43], [1.14, 7.02, 40.44], [1.13, 4.97, 39.92], [0.18, 1.82, 49.26], [-1.84, 10.19, 48.84], [3.2, 0.78, 47.8], [1.18, 9.14, 47.18], [3.2, 0.77, 45.69], [1.18, 9.14, 45.12], [0.18, 10.19, 44.11], [-1.83, 10.19, 43.54], [0.2, 1.8, 42.04], [-1.81, 10.19, 41.4], [3.23, 0.77, 40.42], [1.23, 9.07, 39.93], [0.18, 10.19, 49.26], [0.18, 8.1, 48.84], [-0.83, 9.14, 47.8], [-0.83, 7.05, 47.18], [-0.83, 9.14, 45.69], [-0.83, 7.05, 45.12], [2.19, 8.1, 44.11], [0.17, 8.1, 43.55], [0.2, 10.2, 42.02], [0.17, 8.1, 41.44], [-0.78, 9.17, 40.42], [-0.88, 7.08, 39.97], [0.18, 6.01, 49.26], [0.18, 3.91, 48.84], [-0.83, 4.96, 47.8], [3.2, 2.86, 47.18], [-0.83, 4.96, 45.69], [3.2, 2.86, 45.12], [2.18, 3.91, 44.11], [0.17, 3.9, 43.55], [0.16, 5.99, 42.05], [0.16, 3.91, 41.44], [-0.87, 4.96, 40.45], [3.19, 2.88, 39.97], [2.19, 3.92, 49.26], [2.19, 1.82, 48.84], [1.18, 2.87, 47.8], [1.18, 0.77, 47.18], [1.18, 2.86, 45.69], [1.18, 0.77, 45.12], [0.18, 1.82, 44.11], [2.2, 1.82, 43.54], [2.17, 3.92, 42.05], [2.21, 1.82, 41.43], [1.18, 2.87, 40.45], [1.22, 0.8, 39.89]], "relaxed_positions_A": [[0.0, 0.01, 6.74], [0.0, 2.33, 8.01], [0.0, 2.32, 10.8], [0.0, 0.0, 12.07], [2.01, 1.16, 15.19], [0.0, 0.0, 16.46], [0.0, 0.0, 19.25], [2.01, 1.16, 20.52], [0.0, 0.0, 23.64], [0.0, 2.32, 24.91], [0.0, 2.32, 27.69], [0.0, 0.0, 28.96], [2.01, 1.16, 32.08], [2.01, 10.46, 33.33], [1.86, 10.45, 36.1], [1.84, 1.13, 37.43], [2.02, 3.49, 6.74], [2.02, 5.82, 8.01], [2.01, 5.81, 10.8], [2.01, 3.49, 12.07], [0.0, 4.65, 15.19], [2.01, 3.49, 16.46], [2.01, 3.49, 19.25], [0.0, 4.65, 20.52], [2.01, 3.49, 23.64], [2.01, 5.81, 24.91], [2.01, 5.81, 27.69], [2.01, 3.49, 28.96], [0.0, 4.65, 32.08], [2.02, 3.49, 33.35], [2.14, 3.49, 36.16], [0.18, 4.7, 37.44], [0.0, 6.98, 6.74], [0.0, 9.3, 8.01], [0.0, 9.3, 10.8], [0.0, 6.97, 12.07], [2.01, 8.14, 15.19], [0.0, 6.97, 16.46], [0.0, 6.97, 19.25], [2.01, 8.14, 20.52], [0.0, 6.97, 23.64], [0.0, 9.3, 24.91], [0.0, 9.3, 27.69], [0.0, 6.97, 28.96], [2.01, 8.14, 32.08], [-0.0, 6.98, 33.35], [-0.02, 7.02, 36.15], [1.96, 8.2, 37.49], [2.2, 8.09, 49.28], [2.2, 5.99, 48.86], [1.19, 7.04, 47.82], [1.19, 4.95, 47.2], [1.19, 7.04, 45.71], [1.19, 4.95, 45.14], [0.18, 5.99, 44.14], [2.18, 6.0, 43.56], [2.19, 8.09, 42.06], [2.16, 5.98, 41.45], [1.15, 7.0, 40.45], [1.15, 4.95, 39.92], [0.18, 1.81, 49.28], [-1.83, 10.18, 48.86], [3.2, 0.76, 47.82], [1.19, 9.13, 47.2], [3.2, 0.76, 45.71], [1.19, 9.13, 45.14], [0.19, 10.18, 44.13], [-1.82, 10.17, 43.54], [0.2, 1.8, 42.06], [-1.8, 10.18, 41.39], [3.23, 0.76, 40.42], [1.23, 9.06, 39.92], [0.18, 10.18, 49.28], [0.18, 8.09, 48.86], [-0.82, 9.13, 47.82], [-0.82, 7.04, 47.2], [-0.82, 9.13, 45.71], [-0.82, 7.04, 45.14], [2.2, 8.09, 44.13], [0.18, 8.09, 43.55], [0.2, 10.19, 42.03], [0.18, 8.09, 41.45], [-0.78, 9.15, 40.42], [-0.86, 7.04, 39.99], [0.18, 6.0, 49.28], [0.18, 3.9, 48.86], [-0.82, 4.95, 47.82], [3.2, 2.85, 47.2], [-0.82, 4.94, 45.71], [3.2, 2.85, 45.14], [2.19, 3.9, 44.14], [0.18, 3.9, 43.56], [0.17, 5.98, 42.07], [0.18, 3.9, 41.45], [-0.86, 4.94, 40.45], [3.21, 2.86, 40.01], [2.2, 3.9, 49.28], [2.2, 1.81, 48.86], [1.19, 2.86, 47.82], [1.19, 0.76, 47.2], [1.19, 2.85, 45.71], [1.19, 0.76, 45.14], [0.19, 1.8, 44.13], [2.2, 1.8, 43.55], [2.18, 3.9, 42.08], [2.2, 1.8, 41.44], [1.19, 2.86, 40.44], [1.23, 0.78, 39.87]], "largest_force_eV_per_A": 0.029}, "notes_on_the_results": {"warnings": ["The Fermi level has reached r²SCAN's own conduction band, whose carriers hold it back, so the barriers are less sure. The edges are read just behind the relaxed atoms."]}, "run_times": ["structure search with the learned potential PET-MAD and D3 (108 atoms): 91 s on 16 vCPUs (Intel Xeon).", "r²SCAN+rVV10 potentials and edges of a bulk crystal in our DFT code (8 atoms): 7 s on 16 vCPUs (AMD EPYC).", "HSE06 band edges of a bulk crystal in our DFT code (8 atoms): 10 s on 16 vCPUs (AMD EPYC).", "r²SCAN+rVV10 relaxation of a slab in our DFT code, 3 runs (48 to 108 atoms): 37 to 542 s each on 16 vCPUs (Intel Xeon).", "r²SCAN+rVV10 single point of a slab in our DFT code, 3 runs (48 to 108 atoms): 113 to 459 s each on 16 vCPUs (AMD EPYC, Intel Xeon)."]}